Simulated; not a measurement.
{"series": "Pairs of a vacancy of Be with a defect on a site of O in wurtzite BeO, at the charge 0", "what_changes": "the partner", "about": "These values are gathered from the members' own records, and the series may have further members that aren't given here. A pair of members is compared in the methods that have both. The methods disagree on it if two put it in opposite orders, each by more than any stated margin, and it's otherwise too close to tell if one is within that margin. Signs are counted likewise. A percentage is null where the mean size is within the margin. Agreement between methods doesn't show that they're right.", "quantities": [{"quantity": "the relaxation volume, in Å³", "methods_and_checks": ["Plane-wave PAW DFT, from supercells' stresses, with each method on its own lattice. Against measurements, and as a share of their mean size, HSE06 missed the volumes of 12 dopants in Si, Ge, GaAs and diamond by 20% on average, the pressure shifts of 16 levels in Si, Ge, GaAs and InP by 19%, and the traceless dipoles of 6 defects in Si and diamond by 26%, with every clear sign right. Most of those levels' shifts are largely the band's own. No other host was checked, and so no oxide or nitride."], "members": [{"member": "F on a site of O", "HSE06": 2.9, "DD-r²SCAN": 2.9, "HSEsol": 2.5}, {"member": "a vacancy of O", "HSE06": 5.2, "DD-r²SCAN": 4.9, "r²SCAN": 4.9}], "agreement": {"margin": 0.7, "all methods": {"on_each_member's_sign": {"agree": 2, "disagree": 0}, "on_each_pair's_order": {"agree": 1, "disagree": 0}}, "DD-r²SCAN against HSE06": {"on_each_member's_sign": {"agree": 2, "disagree": 0}, "on_each_pair's_order": {"agree": 1, "disagree": 0}, "mean_difference": -0.15, "mean_absolute_difference_as_percent_of_the_mean_size": 3.7, "mean_absolute_difference_in_changes_between_members_as_percent_of_their_mean_size": 13.0}}}]}